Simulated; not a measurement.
{"formula": "Y2CoIr3", "space_group": "R-3m", "property": "phonon-limited electrical resistivity", "method": {"name": "An attempt at harmonic phonons and their coupling to the electrons by linear response in r²SCAN, without spin–orbit coupling, and then at the Boltzmann equation, whose result our own script scales to the converged plasma energy", "program": "dft", "known_error": "In our tests it gave 0.35 to 1.6 times the measured resistivities of 37 compounds, and typically 0.85 times."}, "notes": ["Co and Ir are ordered here on sites with like surroundings, over which a real sample may mix them at random. The resistivity is the ordered model's. Scattering by disorder is left out, and can far outweigh the phonons', so the disordered alloy's may be many times higher.", "Spin–orbit coupling is left out, which may matter with Ir.", "The remaining notes are on the crystal's structure and ground state.", "r²SCAN can give a metal moments that are too large, or that the real one lacks, and can choose the wrong order."], "caution": "Some of these results are doubtful; see the notes after them.", "structure": {"cell": {"a": 5.405, "c": 12.28}, "sites": [["Y", "6c", 0, 0, 0.3733], ["Co", "3a", 0, 0, 0], ["Ir", "9d", 0.5, 0, 0.5]], "relaxed_in": "r²SCAN", "starting_structure": "a guess, made by putting other elements into another crystal's structure, and relaxing or resizing it with learned potentials"}, "values": {"resistivity_300K_microohm_cm": null}, "ground_state": {"method": "r²SCAN", "program": "dft", "energy_above_hull_meV_per_atom": 0, "magnetic_order": "antiferromagnetic"}, "notes_on_the_results": {"notes": ["No value is given. The ground state has moments, which a run in PBEsol didn't keep, and this calculation is of the crystal without them.", "The run's numbers follow all the same. They may be far off.", "The DFT code relaxed the crystal again in r²SCAN, where its volume is 1.3% smaller. Linear response gave its harmonic phonons and their coupling to the electrons, on a mesh that stands for a supercell 12 Å wide. The electrons' smearing of 0.4 eV, with which the phonons were calculated, can hide a weak charge-density wave. For the sums over the Fermi surface, the phonons and their coupling were interpolated onto a much denser mesh.", "By the Boltzmann equation, phonons give a perfect crystal 61.5 μΩ cm at 300 K, as the inverse of its mean conductivity. It is 60.4 in the plane of a and b, and 63.7 along c.", "Carriers, in r²SCAN: a plasma energy of 2.50 eV, 0.56 states per eV per atom at the Fermi level, and a root mean square speed of 0.27 × 10⁶ m/s. The plasma energy is a root mean square over directions. It is 2.50 in the plane of a and b, and 2.49 along c.", "Scattering: λ = 0.29, and λ_tr = 0.32 with each collision counted by how much it turns the current. Half of λ_tr comes from phonons under 13.8 meV. The lifetime, by Drude's formula, is 12.8 fs.", "In μΩ cm, the resistivity is 1207 λ_tr over the square of the plasma energy in eV, times 0.97 for how fully 300 K excites the phonons, and times 1.01 for the rest: the current favours the states that scatter least, and the bands change within kT of the Fermi level. With only the temperature and the phonons' excitation changed, as in Ziman's formula, it rises by 0.353% per K at 300 K, and falls to 11.0 μΩ cm at 77 K, where that formula errs high. Half of the resistivity at 77 K comes from phonons under 12.6 meV.", "The mean free path, weighted by the current, is 4.03 nm. A square wire 8 nm wide along the best of three directions at right angles would have 86.7 μΩ cm, if its walls scatter every electron diffusely. Wires in other directions may differ: in our two tests on cubic metals, they gave up to 7% more in NiAl, and about twice as much in ReO₃.", "By Drude's formula, the resistivity is scaled from the plasma energy on the Fermi surface's mesh to the converged one. The mean free path isn't scaled, and its change with the mesh isn't given. With an eighth of the points on the mesh for the Fermi surface, the resistivity comes out within 1%, and the wire's differs by 1%. The full mesh's density of states is within 3% of the converged one. The phonons' own mesh wasn't refined. At q = (0, 0, 1.5) and q = (0.5, 0, 0.5) in the reciprocal axes of the cell that is given, where a distortion would double the primitive cell, the phonons are merely interpolated, so an instability there could be missed.", "The remaining notes are on the crystal's structure and ground state.", "In its magnetic order, a distortion strains the crystal by up to 0.3%, which is averaged out in the structure that is given."]}, "run_times": {"this_property": ["r²SCAN single point, 2 runs (6 atoms): 7 s (108 k-points) and 17 s (1,024 k-points) on 4 vCPUs (Intel Xeon).", "r²SCAN relaxation (6 atoms, 7×7×7 k-mesh, 5 steps): 17 s on 4 vCPUs (Intel Xeon).", "r²SCAN DFPT electron–phonon coupling with its ground state, Boltzmann resistivity and Eliashberg equations (6 atoms, 432 k-points, 16-point q-mesh, 8,192-point fine k- and q-mesh): 20 min on 60 vCPUs (Intel Xeon).", "Together these used 20 vCPU-hours."]}}